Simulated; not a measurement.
{"material": "Fm-3m GeTe(110) on I-42d ZnSnAs₂(110)", "family": "junctions of semiconductors and insulators", "design": {"substrate": "ZnSnAs2", "film": "GeTe Fm-3m", "fit": 1}, "method": "One abrupt interface between two stoichiometric slabs in vacuum, at 0 K, with the film strained to the substrate. Indices are on the axes of each space group's standard setting. Each crystal was relaxed beforehand in r²SCAN+rVV10 in VASP. The learned potential PET-MAD ranked its faces and endings, and with D3 chose the arrangement, and but for magnetic metals and some other magnets set the film's thinning and inner displacements and each slab's far face, which DFT holds as they are. r²SCAN+rVV10 in our DFT code (PAW, 480 eV, dipole correction) relaxed up to 6 Å on each side of the interface, and the same atoms of each slab alone, for up to three pairs of endings. The values are those of the pair with the highest work of separation less the cost of its two cuts, which is the potential's less what the bare slabs gain in DFT. Band edges are those of the unstrained bulk crystals in HSE06, plus any spin–orbit shift from r²SCAN in VASP, lined up by the atoms' potentials in each slab's middle, and followed to the interface along any field there.", "check_against_measurements": {"summary": "The valence offsets were compared with published measurements on 103 pairs, whatever face was measured, and the conduction offsets on 40, many of them derived from measured gaps. They were 0.91 and 0.93 eV off (root mean square). Half of the valence offsets were within 0.38 eV, but 19 missed by over 1 eV, and the worst by 3.9 eV. Sorted afterwards, those with a face that is said to be made neutral by a partly filled plane, or with a warning of a field, did no better than predicting no change, and those with a gap of over 6 eV were about 1.2 eV off. The work and the dipole are unchecked. About a fifth of the library was added after this comparison: most of its magnets, ordered alloys and semimetals, every crystal of over 24 atoms, and those with Pr, Nd or a noble gas.", "properties": {"valence offset": {"bar": "missed, with a mean error in a change of 0.92 eV, against a bar of 0.35 and 1.76 for predicting no change", "least_change_taken_as_resolved": "0.95 eV"}, "conduction offset": {"bar": "missed, with a mean error in a change of 0.70 eV, against a bar of 0.35 and 1.42 for predicting no change", "least_change_taken_as_resolved": "0.95 eV"}}}, "known_limit": "Our DFT code often warns that a k-mesh, which is shifted off Γ, lacks the crystal's symmetry. For 107 bulk crystals with that warning, the HSE06 gaps were within 0.1 eV of VASP's. Its effect on the slabs is untested.", "warnings": ["Spin–orbit coupling may close or invert GeTe's gap, which these edges don't allow for, so they may be out by a few tenths of an eV.", "Nothing tests how far the two crystals would react in time, or whether this interface could be grown. Other faces, endings or oxygen contents can give very different values."], "caution": "Some of these results are doubtful; see the notes after them.", "substrate": {"formula": "ZnSnAs2", "space_group": "I-42d", "lattice_lengths_A": [5.851, 5.851, 11.709], "face": "(110)", "cells_in_the_ending": 1, "outer_planes_before_relaxing": "ZnSnAs₂, ZnSnAs₂ at 2.2 Å", "on_the_relaxed_bare_face": "each element's outermost atom lies at a depth of 0.0 Å for As, 0.7 Å for Sn and 0.8 Å for Zn", "hse06_gap_eV": 0.64, "r2scan_rvv10_gap_without_spin_orbit_coupling_eV": 0.35, "spin_orbit_coupling_included": true, "bare_ionisation_energy_eV": 5.13, "bare_electron_affinity_eV": 4.48}, "film": {"formula": "GeTe", "space_group": "Fm-3m", "lattice_lengths_A": [5.945, 5.945, 5.945], "face": "(110)", "cells_in_the_ending": 1, "outer_planes_before_relaxing": "GeTe, GeTe at 2.1 Å", "on_the_relaxed_bare_face": "each element's outermost atom lies at a depth of 0.0 Å for Te and 0.3 Å for Ge", "note": "The lattice lengths are the unstrained crystal's, and the bare levels the strained film's.", "hse06_gap_eV": 0.28, "r2scan_rvv10_gap_without_spin_orbit_coupling_eV": 0.12, "spin_orbit_coupling_included": true, "bare_ionisation_energy_eV": 4.53, "bare_electron_affinity_eV": 4.25}, "fit": "2 cells of GeTe(110) on 1 of ZnSnAs₂(110), with [1-12] along [1-11], in 48.4 Å² and 88 atoms; the film is strained by −1.5% and −1.6% in the plane and +1.0% along its normal", "values": {"valence_offset_eV": 0.6, "conduction_offset_eV": 0.24, "work_of_separation_J_per_m2": 0.81, "shortest_distance_across_A": 2.62, "interface_dipole_eV": 0.0, "alignment": "staggered (type II), with the lower conduction edge in ZnSnAs₂ and the higher valence edge in GeTe"}, "standard_errors": {"valence_offset_eV": 0.2, "conduction_offset_eV": 0.2, "interface_dipole_eV": 0.2}, "definitions": {"valence_offset_eV": "The film's valence edge less the substrate's.", "conduction_offset_eV": "The film's conduction edge less the substrate's.", "work_of_separation_J_per_m2": "The energy to part the interface into two relaxed slabs, with the film still strained.", "shortest_distance_across_A": "The shortest distance between an atom of the substrate and one of the film.", "interface_dipole_eV": "How far joining raises the film's levels against the substrate's, from where a common vacuum level puts them.", "standard_errors": "Rough allowances for tied endings, a field in a slab, charge in r²SCAN's bands or a semimetal's gap on the k-mesh. They aren't statistical, and leave out the method's own error."}, "search": ["the learned potential PET-MAD, with D3's dispersion, relaxed 32 placings, and has a work of separation of 0.80 J/m² for this one", "ZnSnAs₂ ends, before relaxing and in one cell of its face, in ZnSnAs₂, ZnSnAs₂ at 2.2 Å", "GeTe ends, before relaxing and in one cell of its face, in GeTe, GeTe at 2.1 Å"], "other_endings": [], "bonding": "shortest distance across 2.62 Å (Ge–As, the film's atom first); contacts within 1.17 times their covalent radii and 0.7 Å of both atoms' shortest: Ge–As 4.1 per nm² at 2.62–2.79 Å, Te–Zn 2.1 per nm² at 2.81 Å, Te–Sn 2.1 per nm² at 2.84 Å", "structure": {"cell_A": [[7.169, 0.0, 0.0], [-2.394, 6.757, 0.0], [0.0, 0.0, 57.6]], "symbols": "As Zn Sn As As Zn Sn As As Zn Sn As As Zn Sn As As Zn Sn As As Zn Sn As As Zn Sn As As Zn Sn As As Zn Sn As As Zn Sn As As Zn Sn As Ge Te Ge Te Ge Te Ge Te Ge Te Ge Te Ge Te Ge Te Ge Te Ge Te Ge Te Ge Te Ge Te Ge Te Ge Te Ge Te Ge Te Ge Te Ge Te Ge Te Ge Te Ge Te", "substrate_atoms": 44, "positions_from_the_learned_potential_A": [[4.86, 4.08, 6.63], [2.67, 3.09, 7.29], [-2.02, 6.59, 7.26], [2.6, 0.79, 6.58], [1.25, 4.32, 8.81], [3.51, 0.04, 8.76], [-1.18, 3.35, 8.88], [5.87, 0.74, 9.02], [2.34, 0.76, 10.85], [-2.39, 6.75, 10.99], [2.39, 3.39, 10.97], [4.85, 4.29, 11.07], [6.03, 0.92, 12.93], [-1.2, 3.38, 13.03], [3.58, 0.0, 13.03], [1.14, 4.14, 13.13], [4.72, 4.14, 15.0], [2.39, 3.38, 15.1], [-0.0, 0.0, 15.1], [2.45, 0.92, 15.2], [1.25, 4.3, 17.07], [1.19, 6.76, 17.17], [-1.2, 3.38, 17.17], [5.92, 0.77, 17.27], [2.33, 0.77, 19.14], [-0.0, 0.0, 19.24], [2.39, 3.38, 19.24], [4.83, 4.3, 19.33], [6.03, 0.92, 21.21], [5.97, 3.38, 21.31], [3.58, 0.0, 21.31], [1.14, 4.14, 21.4], [4.72, 4.14, 23.28], [2.4, 3.37, 23.34], [-2.39, 6.76, 23.36], [2.45, 0.92, 23.49], [1.22, 4.33, 25.26], [1.17, 6.76, 25.48], [-1.19, 3.37, 25.45], [5.89, 0.76, 25.51], [2.52, 0.73, 27.56], [0.19, 0.05, 27.28], [2.46, 3.33, 27.31], [4.9, 4.31, 27.65], [-0.74, 6.06, 50.72], [1.83, 4.25, 51.02], [0.52, 2.64, 49.11], [5.39, 4.26, 48.86], [-0.76, 6.08, 46.58], [1.8, 4.27, 46.67], [0.56, 2.61, 44.61], [5.34, 4.3, 44.61], [-0.64, 5.99, 42.49], [1.75, 4.3, 42.49], [0.56, 2.61, 40.37], [5.34, 4.3, 40.37], [-0.64, 5.99, 38.24], [1.75, 4.3, 38.24], [0.56, 2.61, 36.12], [5.34, 4.3, 36.12], [-0.48, 6.04, 34.03], [1.71, 4.3, 34.03], [0.61, 2.55, 31.8], [5.31, 4.34, 31.9], [-0.43, 6.2, 29.76], [1.64, 4.38, 29.84], [4.04, 2.69, 50.72], [6.61, 0.87, 51.02], [2.91, 6.02, 49.11], [3.01, 0.89, 48.86], [4.02, 2.7, 46.58], [6.58, 0.89, 46.67], [2.95, 5.99, 44.61], [2.95, 0.92, 44.61], [4.14, 2.61, 42.49], [6.53, 0.92, 42.49], [2.95, 5.99, 40.37], [2.95, 0.92, 40.37], [4.14, 2.61, 38.24], [6.53, 0.92, 38.24], [2.95, 5.99, 36.12], [2.95, 0.92, 36.12], [4.28, 2.69, 34.01], [6.49, 0.93, 34.01], [3.07, 6.03, 31.81], [2.92, 0.96, 31.89], [4.4, 2.73, 29.85], [6.46, 0.97, 29.78]], "relaxed_positions_A": [[4.86, 4.08, 6.63], [2.67, 3.09, 7.29], [-2.02, 6.59, 7.26], [2.6, 0.79, 6.58], [1.25, 4.32, 8.81], [3.51, 0.04, 8.76], [-1.18, 3.35, 8.88], [5.87, 0.74, 9.02], [2.34, 0.76, 10.85], [-2.39, 6.75, 10.99], [2.39, 3.39, 10.97], [4.85, 4.29, 11.07], [6.03, 0.92, 12.93], [-1.2, 3.38, 13.03], [3.58, 0.0, 13.03], [1.14, 4.14, 13.13], [4.72, 4.14, 15.0], [2.39, 3.38, 15.1], [0.0, 0.0, 15.1], [2.45, 0.92, 15.2], [1.25, 4.3, 17.07], [1.19, 6.76, 17.17], [-1.2, 3.38, 17.17], [5.92, 0.77, 17.27], [2.33, 0.77, 19.14], [0.0, 0.0, 19.24], [2.39, 3.38, 19.24], [4.83, 4.3, 19.33], [6.03, 0.92, 21.21], [5.97, 3.38, 21.31], [3.58, 0.0, 21.31], [1.14, 4.14, 21.4], [4.73, 4.15, 23.28], [2.41, 3.37, 23.33], [-2.38, 6.76, 23.36], [2.46, 0.92, 23.48], [1.23, 4.34, 25.25], [1.16, 6.76, 25.49], [-1.19, 3.38, 25.46], [5.9, 0.77, 25.51], [2.53, 0.75, 27.58], [0.2, 0.05, 27.26], [2.47, 3.35, 27.3], [4.91, 4.31, 27.67], [-0.8, 6.08, 50.72], [1.77, 4.26, 51.02], [0.47, 2.65, 49.11], [5.34, 4.27, 48.85], [-0.81, 6.09, 46.58], [1.75, 4.28, 46.67], [0.51, 2.62, 44.61], [5.28, 4.31, 44.61], [-0.69, 6.0, 42.49], [1.7, 4.31, 42.49], [0.51, 2.62, 40.37], [5.28, 4.31, 40.37], [-0.69, 6.0, 38.24], [1.7, 4.31, 38.24], [0.51, 2.62, 36.12], [5.28, 4.31, 36.12], [-0.49, 6.03, 34.06], [1.69, 4.29, 34.04], [0.62, 2.55, 31.81], [5.32, 4.32, 31.89], [-0.44, 6.2, 29.77], [1.67, 4.35, 29.83], [3.98, 2.7, 50.72], [6.55, 0.88, 51.02], [2.86, 6.03, 49.11], [2.95, 0.9, 48.85], [3.97, 2.71, 46.58], [6.53, 0.9, 46.67], [2.89, 6.0, 44.61], [2.9, 0.93, 44.61], [4.09, 2.62, 42.49], [6.48, 0.93, 42.49], [2.89, 6.0, 40.37], [2.9, 0.93, 40.37], [4.09, 2.62, 38.24], [6.48, 0.93, 38.24], [2.89, 6.0, 36.12], [2.9, 0.93, 36.12], [4.27, 2.69, 34.03], [6.47, 0.92, 34.02], [3.08, 6.03, 31.82], [2.93, 0.94, 31.88], [4.38, 2.7, 29.88], [6.48, 0.93, 29.78]], "largest_force_eV_per_A": 0.024}, "notes_on_the_results": {"warnings": ["In r²SCAN's narrower gaps the two crystals' bands overlap, so charge that passes between them may make the offsets too small."]}, "run_times": ["structure search with the learned potential PET-MAD and D3 (88 atoms): 167 s on 16 vCPUs (AMD EPYC).", "r²SCAN+rVV10 potentials and edges of a bulk crystal in our DFT code, 2 runs (2 to 8 atoms): 3 to 6 s each on 16 vCPUs (AMD EPYC).", "HSE06 band edges of a bulk crystal in our DFT code, 2 runs (2 to 8 atoms): 5 to 9 s each on 16 vCPUs (AMD EPYC).", "r²SCAN+rVV10 relaxation of a slab in our DFT code, 3 runs (44 to 88 atoms): 79 to 321 s each on 16 vCPUs (AMD EPYC).", "r²SCAN+rVV10 single point of a slab in our DFT code, 3 runs (44 to 88 atoms): 32 to 188 s each on 16 vCPUs (AMD EPYC, Intel Xeon)."]}